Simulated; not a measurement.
{"subject": "Diffusion of B along the Σ11 (113)[1-10] symmetric tilt boundary of Cu (fcc)", "series": ["Solutes and the host's own atoms diffusing along the Σ11 (113)[1-10] symmetric tilt boundary of Cu (fcc), in which the moving element changes", "Diffusion of B along grain boundaries of Cu (fcc), in which the boundary changes", "Diffusion of B along the Σ11 (113)[1-10] symmetric tilt boundary of metals, in which the host changes"], "method": "Plane-wave PAW r²SCAN, at a cutoff of 450 eV, with no spin–orbit coupling, zero-point energy, tunnelling or entropy. The periodic cell has 176 sites and one defect, 9.8 Å from its images. Its size is fixed, as are the atoms at its second boundary, 12.0 Å away. The perfect crystal's cell has 108 sites, and meshes that are about as dense. A learned potential proposed the defect's forms and the hops between them, some of several atoms at once, within about 4.5 Å of the boundary. An optimiser of ours then relaxed on r²SCAN's forces the forms that might be lowest, and the forms and saddles of the lowest routes, aiming at 0.03 eV/Å, on 4 k-points and with a Gaussian smearing of 0.25 eV. Those runs had no spin. For some lesser hop it found only a path that stays under the route's top, and no saddle. Hops in which atoms pass from site to site in a ring round the cell were left out. Each relaxed hop was traced from end to end, in steps that move no atom by more than about 1 Å, so a short one may have no points but its ends and its top. No frequencies were calculated. Each energy is a single point on 30 k-points, with a search for lower electronic states, extrapolated from a smearing of 0.15 eV. There the program solves a few k-points and interpolates to the rest, and the search's trials take a coarser mesh. The other methods are such single points on r²SCAN's deciding structures, on 30 k-points, scaled to their own volume of Cu: PBEsol (360 eV, lengths × 0.9964) and RPBE (360 eV, lengths × 1.0269). Lengths, charges and moments are r²SCAN's. A route is a chain of hops that carries B on without end, at least partly along the named direction, and its migration barrier is its highest point over that defect's lowest form. Each activation energy counts from the lowest state in its own cell, so where the boundary binds the mover it can have a higher one than the crystal and still carry more. An activation energy adds the cost of forming that defect from the lowest state of B in the same cell, with the host's atoms taken from or given to the perfect crystal. B was made to travel only as an interstitial.", "known_errors": "In random cases without a gap, a second search, twice as hard and on another potential, changed the easiest direction's value by 0.03 eV on average (2% of the mean value), and by over 0.1 eV in 4 of 32, and the other direction's by 0.02 eV on average (1% of the mean value), and by over 0.1 eV in 3 of 32. In tests, mostly of metals' grain boundaries, a new search in a cell of about twice the area changed the easiest direction's value by 0.15 eV on average (8% of the mean value), and by over 0.1 eV in 7 of 12, and the other direction's by 0.13 eV on average (6% of the mean value), and by over 0.1 eV in 3 of 11. One ordered boundary or interface at 0 K isn't a real one, which is more disordered and has many routes.", "lab_check": "This sort missed its lab check, of activation energies in metals. Differences between guests in one metal were off by 0.41 eV, or 148% of their measured size. Differences between metals' self-diffusion were off by 0.50 eV, or 54% of their measured size. Most guests' measurements are of the triple product, which includes segregation, and were compared with the route's top over the guest in the perfect crystal. The median of three of our higher-energy boundaries stood for a polycrystal. Each was taken in its easiest direction, though a real polycrystal needs the harder ones too.", "clean_boundary": {"method": "r²SCAN", "crystal": "fcc", "sigma": 11, "disorientation_deg": 50.48, "energy_J_m2": 0.348, "excess_volume_A": 0.14, "work_of_separation_J_m2": 3.36, "roomiest_hole_radius_A": 1.92, "roomiest_hole_radius_in_the_bulk_A": 1.79, "repeat_in_coincidence_cells": 1, "found_by": "A search of 2,376 trials on interatomic potentials, ranked by the learned PET-MAD, varied the grains' slide, the boundary's number of atoms and its repeat, at the crystal's composition. r²SCAN relaxed the lowest candidates, and this is the lowest of those that ended soundly, or the simplest that ties with it."}, "in_the_perfect_crystal": [{"defect": "B on a site", "searched": {"PET-MAD": {"starts": 5, "forms": 2}, "r²SCAN": {"forms": 2}}, "forms": [{"form": "A", "B": {"neighbours_A": {"Cu": [2.41, 2.41, 2.43, 2.44, 2.44, 2.46, 2.47, 2.49, 2.49, 2.5, 2.52, 2.53]}, "next_atom_beyond_those_A": 3.53, "Voronoi_volume_A3": 10.6, "from_the_nearest_Cu_site_A": 0.07, "Bader_charge_e": -0.37}, "over_the_lowest_form_eV": {"r²SCAN": 0.0}}], "lowest_form_over_the_lowest_state_of_B_here_eV": {"r²SCAN": 0.14, "PBEsol": 0.09, "RPBE": 0.42}}, {"defect": "B as an interstitial", "searched": {"PET-MAD": {"starts": 19, "forms": 1, "paths": 3}, "r²SCAN": {"forms": 1, "paths": 1}}, "forms": [{"form": "A", "B": {"neighbours_A": {"Cu": [1.94, 1.94, 1.94, 1.94, 1.94, 1.94]}, "next_atom_beyond_those_A": 3.11, "Voronoi_volume_A3": 7.3, "Bader_charge_e": -0.25}, "over_the_lowest_form_eV": {"r²SCAN": 0.0}}], "lowest_form_over_the_lowest_state_of_B_here_eV": {"r²SCAN": 0.0, "PBEsol": 0.0, "RPBE": 0.0}, "main_hops": [{"hop": 1, "between_forms": ["A", "A"], "atoms_that_move_A": [["B", 2.53]], "B_at_the_top": {"neighbours_A": {"Cu": [1.82, 1.82, 2.11, 2.12, 2.12, 2.12]}, "next_atom_beyond_those_A": 2.83, "Voronoi_volume_A3": 8.0, "Bader_charge_e": -0.16}, "top_over_its_two_ends_eV": {"r²SCAN": [0.96, 0.96]}, "top_over_the_lowest_form_eV": {"r²SCAN": 0.96}}], "lowest_route_in_any_direction": {"hops_in_a_repeat": 1, "repeat_A": 2.53, "highest_hop": 1, "migration_barrier_eV": {"r²SCAN": 0.96, "PBEsol": 0.98, "RPBE": 0.88}}}], "at_the_boundary": [{"defect": "B on a site", "searched": {"PET-MAD": {"starts": 21, "forms": 8}, "r²SCAN": {"forms": 1}}, "forms": [{"form": "A", "B": {"height_A": 1.53, "neighbours_A": {"Cu": [2.23, 2.23, 2.25, 2.25, 2.25, 2.26, 2.26, 2.39, 2.53]}, "next_atom_beyond_those_A": 3.04, "Voronoi_volume_A3": 9.6, "from_the_nearest_Cu_site_A": 0.39, "Bader_charge_e": -0.35}, "over_the_lowest_form_eV": {"r²SCAN": 0.0}}], "lowest_form_over_the_lowest_state_of_B_here_eV": {"r²SCAN": 0.99, "PBEsol": 0.98, "RPBE": 0.99}}, {"defect": "B as an interstitial", "searched": {"PET-MAD": {"starts": 59, "forms": 7, "paths": 102}, "r²SCAN": {"forms": 3, "paths": 1, "further_tops_looked_at": 14}}, "forms": [{"form": "A", "B": {"height_A": 0.0, "neighbours_A": {"Cu": [2.01, 2.02, 2.03, 2.03, 2.04, 2.04, 2.37, 2.38]}, "next_atom_beyond_those_A": 2.79, "Voronoi_volume_A3": 7.7, "Bader_charge_e": -0.34}, "over_the_lowest_form_eV": {"r²SCAN": 0.0}}, {"form": "B", "B": {"height_A": 1.56, "neighbours_A": {"Cu": [1.94, 1.94, 1.95, 1.95, 1.95, 1.99]}, "next_atom_beyond_those_A": 3.08, "Voronoi_volume_A3": 7.5, "Bader_charge_e": -0.25}, "over_the_lowest_form_eV": {"r²SCAN": 1.0}}], "lowest_form_over_the_lowest_state_of_B_here_eV": {"r²SCAN": 0.0, "PBEsol": 0.0, "RPBE": 0.0}, "main_hops": [{"hop": 1, "between_forms": ["A", "B"], "atoms_that_move_A": [["B", 2.98]], "B_at_the_top": {"height_A": 1.02, "neighbours_A": {"Cu": [1.84, 1.85, 2.06, 2.08, 2.13, 2.17]}, "next_atom_beyond_those_A": 2.77, "Voronoi_volume_A3": 8.3, "Bader_charge_e": -0.19}, "top_over_its_two_ends_eV": {"r²SCAN": [1.7, 0.69]}, "top_over_the_lowest_form_eV": {"r²SCAN": 1.7}}], "lowest_route_along_[1-10]": {"hops_in_a_repeat": 2, "repeat_A": {"[1-10]": 1.26, "[33-2]": 4.19}, "highest_hop": 1, "migration_barrier_eV": {"r²SCAN": 1.7, "PBEsol": 1.75, "RPBE": 1.48}}, "lowest_route_along_[33-2]": {"hops_in_a_repeat": 2, "repeat_A": {"[1-10]": 1.26, "[33-2]": 4.19}, "highest_hop": 1, "migration_barrier_eV": {"r²SCAN": 1.7, "PBEsol": 1.75, "RPBE": 1.48}}}], "result": {"in the perfect crystal": {"carried_in_r²SCAN_by": "B as an interstitial", "activation_energy_eV": {"r²SCAN": 0.96, "PBEsol": 0.98, "RPBE": 0.88}}, "along [1-10]": {"carried_in_r²SCAN_by": "B as an interstitial", "activation_energy_eV": {"r²SCAN": 1.7, "PBEsol": 1.75, "RPBE": 1.48}}, "along [33-2]": {"carried_in_r²SCAN_by": "B as an interstitial", "activation_energy_eV": {"r²SCAN": 1.7, "PBEsol": 1.75, "RPBE": 1.48}}, "segregation_energy_eV_negative_if_bound": {"r²SCAN": -1.19, "PBEsol": -1.23, "RPBE": -0.96}, "easiest_top_over_the_lowest_state_in_the_perfect_crystal_eV": {"r²SCAN": 0.51, "PBEsol": 0.52, "RPBE": 0.52}, "easiest_direction_less_the_perfect_crystal_eV": {"r²SCAN": 0.74, "PBEsol": 0.77, "RPBE": 0.6}, "agreement": "The methods agree on the sign. In r²SCAN, PBEsol and RPBE the activation energy is higher along the boundary. They span 0.17 eV, or 22% of the largest.", "with_the_segregation_energy_counted": {"about": "That difference plus the segregation energy is the change in the activation energy of the flux of B, while it's dilute and in equilibrium with the perfect crystal. A strongly bound one soon fills its sites, and then gains less.", "easiest_direction_less_the_perfect_crystal_eV": {"r²SCAN": -0.45, "PBEsol": -0.46, "RPBE": -0.36}, "agreement": "The methods agree on the sign. In r²SCAN, PBEsol and RPBE that flux has a lower activation energy along the boundary. They span 0.10 eV, or 22% of the largest."}, "log10_rates": {"about": "The common logarithm of (kT/h) exp(−E/kT), per second, with that activation energy as E. The prefactor is assumed, and entropies and correlation are left out, so it may be off by a few powers of ten.", "at_100_C": {"easiest direction": {"r²SCAN": -10.1, "PBEsol": -10.7, "RPBE": -7.1, "spread": 3.6}, "perfect crystal": {"r²SCAN": -0.1, "PBEsol": -0.3, "RPBE": 1.0, "spread": 1.3}}, "at_400_C": {"easiest direction": {"r²SCAN": 0.4, "PBEsol": 0.0, "RPBE": 2.1, "spread": 2.1}, "perfect crystal": {"r²SCAN": 6.0, "PBEsol": 5.8, "RPBE": 6.6, "spread": 0.8}}}}, "structures": {"of": "B as an interstitial, at the boundary, relaxed in r²SCAN", "cell_A": [[5.0567, -8.3857, 0.0], [5.0567, 8.3857, 0.0], [0.0, 0.0, 24.0057]], "boundary_at_z_A": 12.0, "symbols": "Cu Cu Cu Cu Cu Cu Cu Cu Cu Cu Cu Cu Cu Cu Cu Cu Cu Cu Cu Cu Cu Cu Cu Cu Cu Cu Cu Cu Cu Cu Cu Cu Cu Cu Cu Cu Cu Cu Cu Cu Cu Cu Cu Cu Cu Cu Cu Cu Cu Cu Cu Cu Cu Cu Cu Cu Cu Cu Cu Cu Cu Cu Cu Cu Cu Cu Cu Cu Cu Cu Cu Cu Cu Cu Cu Cu Cu Cu Cu Cu Cu Cu Cu Cu Cu Cu Cu Cu Cu Cu Cu Cu Cu Cu Cu Cu Cu Cu Cu Cu Cu Cu Cu Cu Cu Cu Cu Cu Cu Cu Cu Cu Cu Cu Cu Cu Cu Cu Cu Cu Cu Cu Cu Cu Cu Cu Cu Cu Cu Cu Cu Cu Cu Cu Cu Cu Cu Cu Cu Cu Cu Cu Cu Cu Cu Cu Cu Cu Cu Cu Cu Cu Cu Cu Cu Cu Cu Cu Cu Cu Cu Cu Cu Cu Cu Cu Cu Cu Cu Cu Cu Cu Cu Cu Cu Cu B", "lowest_form_A": [[3.16, 2.12, 0.0], [1.9, 0.2, 1.2], [1.9, 0.2, 22.81], [5.69, 2.12, 0.0], [4.42, 0.2, 1.2], [4.42, 0.2, 22.81], [6.95, 6.31, 0.0], [5.69, 4.39, 1.2], [5.69, 4.39, 22.81], [6.95, -2.08, 0.0], [5.69, -4.0, 1.2], [5.69, -4.0, 22.81], [8.22, 2.12, 0.0], [6.95, 0.2, 1.2], [6.95, 0.2, 22.81], [9.48, 6.31, 0.0], [8.22, 4.39, 1.2], [8.22, 4.39, 22.81], [9.48, -2.08, 0.0], [8.22, -4.0, 1.2], [8.22, -4.0, 22.81], [10.75, 2.12, 0.0], [9.48, 0.2, 1.2], [9.48, 0.2, 22.81], [1.9, 2.47, 2.2], [0.64, 0.57, 3.33], [3.16, 2.85, 4.37], [1.9, 0.96, 5.48], [1.91, 3.24, 6.53], [0.65, 1.34, 7.64], [3.17, 3.62, 8.68], [1.91, 1.7, 9.86], [1.91, 4.04, 10.8], [0.58, 2.18, 12.01], [1.92, 4.03, 13.2], [1.92, 1.7, 14.14], [3.18, 3.62, 15.32], [0.66, 1.34, 16.36], [1.91, 3.24, 17.47], [1.91, 0.96, 18.53], [3.17, 2.85, 19.63], [0.64, 0.57, 20.68], [1.9, 2.47, 21.8], [4.42, 2.47, 2.2], [3.16, 0.57, 3.33], [5.69, 2.85, 4.37], [4.43, 0.95, 5.47], [4.43, 3.24, 6.53], [3.17, 1.34, 7.64], [5.71, 3.62, 8.66], [4.47, 1.73, 9.78], [4.46, 4.01, 10.8], [3.26, 2.18, 12.0], [4.47, 4.01, 13.2], [4.47, 1.73, 14.22], [5.71, 3.62, 15.35], [3.17, 1.34, 16.36], [4.44, 3.24, 17.48], [4.43, 0.96, 18.54], [5.7, 2.85, 19.64], [3.16, 0.57, 20.68], [4.43, 2.47, 21.8], [5.69, 6.66, 2.2], [4.43, 4.76, 3.32], [6.96, 7.05, 4.37], [5.7, 5.15, 5.46], [5.7, 7.43, 6.52], [4.43, 5.53, 7.62], [6.97, 7.81, 8.66], [5.71, 5.91, 9.78], [5.63, 8.15, 10.78], [4.43, 6.25, 12.0], [5.64, 8.15, 13.23], [5.71, 5.9, 14.24], [6.97, 7.81, 15.34], [4.44, 5.53, 16.39], [5.7, 7.43, 17.48], [5.7, 5.15, 18.54], [6.96, 7.05, 19.64], [4.43, 4.76, 20.68], [5.69, 6.66, 21.8], [5.69, -1.72, 2.2], [4.43, -3.62, 3.32], [6.96, -1.34, 4.36], [5.7, -3.24, 5.47], [5.7, -0.96, 6.51], [4.44, -2.86, 7.61], [6.97, -0.56, 8.66], [5.7, -2.46, 9.79], [5.72, -0.2, 10.8], [4.47, -2.14, 12.0], [5.74, -0.2, 13.2], [5.71, -2.46, 14.22], [6.97, -0.56, 15.35], [4.45, -2.86, 16.39], [5.71, -0.96, 17.49], [5.7, -3.24, 18.54], [6.96, -1.34, 19.65], [4.43, -3.62, 20.68], [5.69, -1.72, 21.81], [6.95, 2.47, 2.2], [5.69, 0.57, 3.32], [8.22, 2.85, 4.37], [6.96, 0.95, 5.46], [6.96, 3.24, 6.52], [5.7, 1.34, 7.61], [8.23, 3.62, 8.66], [6.97, 1.73, 9.79], [6.97, 4.01, 10.8], [5.74, 2.08, 12.0], [6.98, 4.01, 13.2], [6.97, 1.73, 14.22], [8.23, 3.62, 15.35], [5.71, 1.34, 16.4], [6.97, 3.24, 17.49], [6.96, 0.95, 18.55], [8.23, 2.85, 19.64], [5.69, 0.57, 20.68], [6.96, 2.47, 21.8], [8.22, 6.66, 2.2], [6.96, 4.76, 3.32], [9.49, 7.05, 4.37], [8.23, 5.15, 5.46], [8.23, 7.43, 6.52], [6.97, 5.53, 7.61], [9.51, 7.81, 8.65], [8.24, 5.9, 9.77], [8.3, 8.14, 10.77], [6.97, 6.27, 12.0], [8.32, 8.15, 13.23], [8.24, 5.9, 14.23], [9.52, 7.81, 15.35], [6.97, 5.53, 16.4], [8.23, 7.43, 17.48], [8.23, 5.15, 18.54], [9.49, 7.05, 19.64], [6.96, 4.76, 20.68], [8.22, 6.66, 21.8], [8.22, -1.72, 2.2], [6.96, -3.62, 3.32], [9.49, -1.34, 4.37], [8.22, -3.24, 5.47], [8.22, -0.96, 6.51], [6.97, -2.85, 7.63], [9.48, -0.57, 8.65], [8.24, -2.46, 9.79], [8.21, -0.19, 10.8], [6.98, -2.1, 12.0], [8.22, -0.19, 13.2], [8.24, -2.46, 14.22], [9.49, -0.57, 15.36], [6.97, -2.85, 16.38], [8.23, -0.96, 17.5], [8.22, -3.24, 18.54], [9.49, -1.34, 19.64], [6.96, -3.62, 20.68], [8.22, -1.72, 21.81], [9.48, 2.47, 2.2], [8.22, 0.57, 3.32], [10.75, 2.85, 4.37], [9.49, 0.96, 5.47], [9.5, 3.24, 6.52], [8.23, 1.34, 7.61], [10.76, 3.62, 8.68], [9.47, 1.73, 9.78], [9.48, 4.01, 10.8], [8.22, 2.09, 12.0], [9.48, 4.01, 13.21], [9.48, 1.73, 14.23], [10.77, 3.62, 15.32], [8.23, 1.34, 16.4], [9.5, 3.24, 17.48], [9.5, 0.96, 18.54], [10.76, 2.85, 19.64], [8.22, 0.57, 20.68], [9.48, 2.47, 21.8], [1.92, 0.68, 12.0]], "top_of_the_easiest_route_A": [[3.16, 2.12, 0.0], [1.9, 0.2, 1.2], [1.9, 0.2, 22.81], [5.69, 2.12, 0.0], [4.42, 0.2, 1.2], [4.42, 0.2, 22.81], [6.95, 6.31, 0.0], [5.69, 4.39, 1.2], [5.69, 4.39, 22.81], [6.95, -2.08, 0.0], [5.69, -4.0, 1.2], [5.69, -4.0, 22.81], [8.22, 2.12, 0.0], [6.95, 0.2, 1.2], [6.95, 0.2, 22.81], [9.48, 6.31, 0.0], [8.22, 4.39, 1.2], [8.22, 4.39, 22.81], [9.48, -2.08, 0.0], [8.22, -4.0, 1.2], [8.22, -4.0, 22.81], [10.75, 2.12, 0.0], [9.48, 0.2, 1.2], [9.48, 0.2, 22.81], [1.92, 2.47, 2.2], [0.66, 0.57, 3.31], [3.21, 2.86, 4.37], [1.95, 0.94, 5.42], [1.98, 3.23, 6.52], [0.69, 1.32, 7.54], [3.3, 3.68, 8.61], [2.21, 1.67, 9.35], [1.95, 3.89, 10.78], [0.36, 2.22, 12.49], [1.83, 4.06, 13.22], [1.86, 1.73, 14.32], [3.1, 3.65, 15.35], [0.58, 1.35, 16.44], [1.85, 3.26, 17.49], [1.86, 0.97, 18.56], [3.13, 2.86, 19.65], [0.61, 0.58, 20.69], [1.88, 2.48, 21.81], [4.44, 2.47, 2.2], [3.19, 0.57, 3.3], [5.75, 2.86, 4.35], [4.53, 0.94, 5.38], [4.53, 3.26, 6.49], [3.36, 1.3, 7.41], [5.8, 3.64, 8.67], [4.59, 1.74, 9.76], [4.49, 4.0, 10.81], [3.11, 2.08, 12.02], [4.34, 4.01, 13.2], [4.37, 1.74, 14.23], [5.61, 3.65, 15.36], [3.12, 1.36, 16.42], [4.37, 3.26, 17.51], [4.39, 0.97, 18.56], [5.65, 2.86, 19.66], [3.14, 0.58, 20.69], [4.41, 2.48, 21.81], [5.7, 6.66, 2.19], [4.45, 4.77, 3.32], [7.0, 7.04, 4.34], [5.75, 5.15, 5.45], [5.75, 7.43, 6.5], [4.51, 5.57, 7.62], [7.04, 7.76, 8.61], [5.75, 5.92, 9.81], [5.83, 8.22, 10.82], [4.45, 6.28, 12.01], [5.61, 8.21, 13.25], [5.63, 5.94, 14.24], [6.89, 7.84, 15.38], [4.37, 5.55, 16.41], [5.64, 7.45, 17.52], [5.65, 5.16, 18.56], [6.92, 7.06, 19.65], [4.4, 4.77, 20.69], [5.67, 6.67, 21.81], [5.71, -1.72, 2.19], [4.46, -3.62, 3.32], [7.0, -1.34, 4.37], [5.75, -3.24, 5.48], [5.75, -0.94, 6.52], [4.49, -2.84, 7.63], [7.04, -0.56, 8.69], [5.74, -2.48, 9.81], [5.8, -0.19, 10.82], [4.44, -2.08, 12.02], [5.63, -0.17, 13.2], [5.64, -2.43, 14.23], [6.9, -0.54, 15.36], [4.37, -2.83, 16.39], [5.64, -0.94, 17.5], [5.65, -3.22, 18.54], [6.92, -1.33, 19.66], [4.4, -3.62, 20.69], [5.67, -1.72, 21.81], [6.98, 2.47, 2.19], [5.74, 0.57, 3.29], [8.27, 2.86, 4.36], [7.02, 0.96, 5.46], [7.04, 3.24, 6.52], [5.81, 1.35, 7.61], [8.32, 3.62, 8.7], [7.08, 1.73, 9.81], [7.02, 4.0, 10.83], [5.64, 2.08, 12.02], [6.83, 4.02, 13.22], [6.86, 1.74, 14.26], [8.11, 3.66, 15.39], [5.63, 1.36, 16.41], [6.89, 3.26, 17.52], [6.9, 0.96, 18.58], [8.19, 2.86, 19.65], [5.66, 0.58, 20.7], [6.94, 2.48, 21.81], [8.24, 6.66, 2.19], [6.98, 4.76, 3.31], [9.53, 7.04, 4.35], [8.28, 5.14, 5.45], [8.29, 7.41, 6.48], [7.03, 5.52, 7.61], [9.56, 7.83, 8.67], [8.28, 5.92, 9.81], [8.32, 8.22, 10.8], [6.97, 6.28, 12.02], [8.15, 8.21, 13.22], [8.13, 5.98, 14.26], [9.43, 7.85, 15.35], [6.89, 5.56, 16.42], [8.18, 7.45, 17.5], [8.18, 5.16, 18.55], [9.45, 7.05, 19.65], [6.93, 4.77, 20.69], [8.2, 6.67, 21.81], [8.23, -1.72, 2.2], [6.98, -3.62, 3.33], [9.52, -1.34, 4.36], [8.27, -3.23, 5.48], [8.28, -0.94, 6.53], [7.02, -2.83, 7.63], [9.56, -0.56, 8.69], [8.26, -2.48, 9.81], [8.33, -0.19, 10.82], [6.98, -2.12, 12.0], [8.15, -0.18, 13.22], [8.18, -2.44, 14.23], [9.42, -0.56, 15.38], [6.9, -2.83, 16.39], [8.17, -0.94, 17.51], [8.17, -3.23, 18.55], [9.45, -1.33, 19.66], [6.93, -3.62, 20.69], [8.2, -1.72, 21.82], [9.5, 2.47, 2.2], [8.25, 0.57, 3.32], [10.79, 2.86, 4.37], [9.52, 0.96, 5.44], [9.55, 3.25, 6.52], [8.31, 1.35, 7.65], [10.82, 3.63, 8.65], [9.65, 1.74, 9.87], [9.54, 4.01, 10.88], [8.11, 2.09, 12.07], [9.3, 4.12, 13.29], [9.31, 1.72, 14.42], [10.67, 3.64, 15.34], [8.13, 1.35, 16.48], [9.43, 3.26, 17.5], [9.44, 0.96, 18.57], [10.71, 2.86, 19.65], [8.2, 0.58, 20.7], [9.47, 2.48, 21.81], [1.35, 1.82, 10.98]]}, "run_times": ["search for forms and paths on the learned potential PET-MAD, 10 runs (108 to 177 atoms): 1 to 397 s each on 8 vCPUs (AMD EPYC, Intel Xeon).", "search for forms and paths on the learned potential PET-MAD (177 atoms): 2,236 s on 16 vCPUs (AMD EPYC).", "force constants on the learned potential PET-MAD, from which DFT's optimiser starts, 4 runs (176 to 177 atoms): 46 to 109 s each on 8 vCPUs (AMD EPYC, Intel Xeon).", "r²SCAN relaxations of forms, paths and saddles in the DFT code, 5 runs (176 to 177 atoms): 14 to 119 s each on one H100.", "r²SCAN single point, with a search for lower electronic states, in the DFT code, 7 runs (108 to 177 atoms): 35 to 69 s each on one H100.", "PBEsol stresses of the perfect crystal, for its lattice, in the DFT code (1 atoms): 4 s on 16 vCPUs (AMD EPYC).", "PBEsol single point, with a search for lower electronic states, in the DFT code, 3 runs (176 to 177 atoms): 26 to 31 s each on one H100.", "RPBE stresses of the perfect crystal, for its lattice, in the DFT code (1 atoms): 5 s on 16 vCPUs (AMD EPYC).", "RPBE single point, with a search for lower electronic states, in the DFT code, 3 runs (176 to 177 atoms): 30 to 37 s each on one H100.", "r²SCAN single point, with a search for lower electronic states, in the DFT code, 2 runs (108 to 176 atoms): 371 to 789 s each on 16 vCPUs (AMD EPYC).", "PBEsol single point, with a search for lower electronic states, in the DFT code (176 atoms): 521 s on 16 vCPUs (AMD EPYC).", "RPBE single point, with a search for lower electronic states, in the DFT code (176 atoms): 469 s on 16 vCPUs (AMD EPYC).", "r²SCAN relaxations of forms, paths and saddles in the DFT code, 3 runs (108 to 109 atoms): 324 to 870 s each on 8 vCPUs (AMD EPYC 9755, Intel Xeon).", "PBEsol single point, with a search for lower electronic states, in the DFT code, 4 runs (108 to 109 atoms): 311 to 765 s each on 8 vCPUs (AMD EPYC, AMD EPYC 9755).", "RPBE single point, with a search for lower electronic states, in the DFT code, 4 runs (108 to 109 atoms): 339 to 686 s each on 8 vCPUs (AMD EPYC, AMD EPYC 9755)."]}